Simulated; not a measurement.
{"subject": "Diffusion of Ge in place of Al, with one Al vacancy, along the Σ3 (112)[1-10] symmetric tilt boundary of Al3Sc (L12)", "series": ["Vacancies, alone or with a guest, diffusing along the Σ3 (112)[1-10] symmetric tilt boundary of Al3Sc (L12), in which the moving element changes", "Diffusion of Ge in place of Al, with one Al vacancy, along grain boundaries of Al3Sc (L12), in which the boundary changes"], "method": "Plane-wave PAW r²SCAN, at a cutoff of 360 eV, with no spin–orbit coupling, zero-point energy, tunnelling or entropy. The periodic cell has 240 sites and one defect, 13.6 Å from its images. Its size is fixed, as are the atoms at its second boundary, 12.8 Å away. The perfect crystal's cell has 108 sites, and meshes that are about as dense. A learned potential proposed the defect's forms and the hops between them, some of several atoms at once, within about 4.5 Å of the boundary. An optimiser of ours then relaxed on r²SCAN's forces the forms that might be lowest, and the forms and saddles of the lowest routes, aiming at 0.03 eV/Å, on 2 k-points and with a Gaussian smearing of 0.25 eV. Those runs had no spin. It passed by those of the host's hops that the potential, corrected by the case's DFT results, put about 0.3 eV or more under their route's top. Hops in which atoms pass from site to site in a ring round the cell, or that take an antisite about half its width from the rest of the defect, were left out. Each relaxed hop was traced from end to end, in steps that move no atom by more than about 1 Å, so a short one may have no points but its ends and its top. No frequencies were calculated. Each energy is a single point on 15 k-points, with a search for lower electronic states, extrapolated from a smearing of 0.15 eV. There the program solves a few k-points and interpolates to the rest, and the search's trials take a coarser mesh. The other methods are such single points on r²SCAN's deciding structures, on 15 k-points, scaled to their own volume of Al3Sc: PBEsol (300 eV, lengths × 0.9961) and RPBE (300 eV, lengths × 1.0128). Lengths, charges and moments are r²SCAN's. A route is a chain of hops that carries Ge on without end, at least partly along the named direction, and its migration barrier is its highest point over that defect's lowest form. A guest and its vacancy or extra atom travel together, within about half the cell's width, so routes on which they part are left out. Of the host's atoms only Al was sent from site to site, so forms and routes with antisites weren't sought, though any that turned up count. They could raise or lower the barrier. Each migration barrier counts from the lowest state in its own cell, so where the boundary binds the mover it can have a higher one than the crystal and still carry more.", "known_errors": "In random cases without a gap, a second search, twice as hard and on another potential, changed the easiest direction's value by 0.03 eV on average (2% of the mean value), and by over 0.1 eV in 4 of 32, and the other direction's by 0.02 eV on average (1% of the mean value), and by over 0.1 eV in 3 of 32. In tests, mostly of metals' grain boundaries, a new search in a cell of about twice the area changed the easiest direction's value by 0.15 eV on average (8% of the mean value), and by over 0.1 eV in 7 of 12, and the other direction's by 0.13 eV on average (6% of the mean value), and by over 0.1 eV in 3 of 11. One ordered boundary or interface at 0 K isn't a real one, which is more disordered and has many routes. ", "lab_check": "Too few measurements could be compared to pass or fail our migration barriers in conducting compounds. The mean error of r²SCAN was 1.56 eV for 3 loosely measured activation energies of guests in films of TiN (205% of their size, with all of ours too high). Such measurements disagree widely, and a film may have open gaps between its grains.", "clean_boundary": {"method": "r²SCAN", "crystal": "L12", "sigma": 3, "disorientation_deg": 60.0, "energy_J_m2": 0.94, "excess_volume_A": 0.29, "roomiest_hole_radius_A": 2.17, "roomiest_hole_radius_in_the_bulk_A": 2.04, "repeat_in_coincidence_cells": 2, "found_by": "A search of 9,263 trials on interatomic potentials, ranked by the learned PET-MAD, varied the grains' slide, the boundary's number of atoms and its repeat, at the crystal's composition. r²SCAN relaxed the lowest candidates, and this is the lowest of those that ended soundly, or the simplest that ties with it. Another form lies within 3% of its energy.", "parted_faces": "That work of separation is to the faces that its cut leaves. "}, "in_the_perfect_crystal": [{"defect": "Ge in place of Al, with one Al vacancy", "searched": {"PET-MAD": {"starts": 30, "forms": 9, "paths": 22}, "r²SCAN": {"forms": 3, "paths": 3, "further_tops_looked_at": 3}}, "forms": [{"form": "A", "Ge": {"neighbours_A": {"Sc": [2.82, 2.82, 2.86, 2.86], "Al": [2.88, 2.88, 2.93, 2.94, 2.95, 2.96, 2.96]}, "next_atom_beyond_those_A": 4.01, "Voronoi_volume_A3": 18.5, "from_the_nearest_Al_site_A": 0.06, "Bader_charge_e": -1.42}, "emptiest_Al_site_before_it_was_emptied": {"neighbours_A": {"Sc": [2.89, 2.89, 2.89, 2.89], "Al": [2.89, 2.89, 2.89, 2.89, 2.89, 2.89, 2.89, 2.89]}, "next_atom_beyond_those_A": 4.09, "Voronoi_volume_A3": 17.1}, "nearest_atom_to_that_site_now_A": 2.83, "Ge_to_that_A": 2.83, "over_the_lowest_form_eV": {"r²SCAN": 0.0}}, {"form": "B", "Ge": {"neighbours_A": {"Sc": [2.81, 2.81, 2.86, 2.86], "Al": [2.91, 2.92, 2.93, 2.93, 2.93, 2.93, 2.96, 2.96]}, "next_atom_beyond_those_A": 4.07, "Voronoi_volume_A3": 17.2, "from_the_nearest_Al_site_A": 0.04, "Bader_charge_e": -1.45}, "emptiest_Al_site_before_it_was_emptied": {"neighbours_A": {"Sc": [2.89, 2.89, 2.89, 2.89], "Al": [2.89, 2.89, 2.89, 2.89, 2.89, 2.89, 2.89, 2.89]}, "next_atom_beyond_those_A": 4.09, "Voronoi_volume_A3": 17.1}, "nearest_atom_to_that_site_now_A": 2.85, "Ge_to_that_A": 4.05, "over_the_lowest_form_eV": {"r²SCAN": 0.27}}], "main_hops": [{"hop": 1, "between_forms": ["A", "A"], "atoms_that_move_A": [["Ge", 2.78]], "Ge_at_the_top": {"neighbours_A": {"Al": [2.51, 2.51, 2.93, 2.94], "Sc": [2.71, 2.71]}, "next_atom_beyond_those_A": 3.51, "Voronoi_volume_A3": 21.3, "Bader_charge_e": -1.47}, "top_over_its_two_ends_eV": {"r²SCAN": [0.94, 0.94]}, "top_over_the_lowest_form_eV": {"r²SCAN": 0.94}}, {"hop": 2, "between_forms": ["A", "B"], "atoms_that_move_A": [["Al", 2.87]], "Al_at_the_top": {"neighbours_A": {"Al": [2.52, 2.52, 2.86, 2.91], "Sc": [2.8, 2.8]}, "next_atom_beyond_those_A": 3.53, "Voronoi_volume_A3": 21.6, "Bader_charge_e": -0.76}, "top_over_its_two_ends_eV": {"r²SCAN": [1.22, 0.94]}, "top_over_the_lowest_form_eV": {"r²SCAN": 1.22}}], "lowest_route_in_any_direction": {"hops_in_a_repeat": 6, "repeat_A": 4.09, "highest_hop": 2, "migration_barrier_eV": {"r²SCAN": 1.22, "PBEsol": 1.15, "RPBE": 1.05}}}], "at_the_boundary": [{"defect": "Ge in place of Al, with one Al vacancy", "searched": {"PET-MAD": {"starts": 292, "forms": 268, "paths": 363}, "r²SCAN": {"forms": 21, "paths": 17, "further_tops_looked_at": 7}}, "forms": [{"form": "A", "Ge": {"height_A": 0.45, "neighbours_A": {"Sc": [2.69, 2.72, 2.81, 2.88], "Al": [2.69, 2.71, 2.71, 2.78, 2.95]}, "next_atom_beyond_those_A": 3.72, "Voronoi_volume_A3": 17.7, "from_the_nearest_Al_site_A": 0.08, "Bader_charge_e": -2.0}, "emptiest_Al_site_before_it_was_emptied": {"height_A": 0.35, "neighbours_A": {"Al": [2.67, 2.78, 2.78, 2.82, 2.85, 2.9, 2.91], "Sc": [2.77, 2.79, 2.84]}, "next_atom_beyond_those_A": 3.46, "Voronoi_volume_A3": 17.1}, "nearest_atom_to_that_site_now_A": 2.57, "Ge_to_that_A": 2.98, "over_the_lowest_form_eV": {"r²SCAN": 0.0}}, {"form": "B", "Ge": {"height_A": 0.42, "neighbours_A": {"Al": [2.66, 2.72, 2.73, 2.81, 2.89], "Sc": [2.7, 2.71, 2.83, 2.86]}, "next_atom_beyond_those_A": 3.66, "Voronoi_volume_A3": 17.6, "from_the_nearest_Al_site_A": 0.06, "Bader_charge_e": -1.99}, "emptiest_Al_site_before_it_was_emptied": {"height_A": 0.42, "neighbours_A": {"Al": [2.72, 2.72, 2.73, 2.76, 2.91, 2.97], "Sc": [2.76, 2.79, 2.88, 2.93]}, "next_atom_beyond_those_A": 3.67, "Voronoi_volume_A3": 17.3}, "nearest_atom_to_that_site_now_A": 2.54, "Ge_to_that_A": 3.02, "over_the_lowest_form_eV": {"r²SCAN": 0.08}}, {"form": "C", "Ge": {"height_A": 0.37, "neighbours_A": {"Al": [2.64, 2.7, 2.77, 2.78, 2.89, 2.9], "Sc": [2.68, 2.72, 2.79]}, "next_atom_beyond_those_A": 3.52, "Voronoi_volume_A3": 17.5, "from_the_nearest_Al_site_A": 0.09, "Bader_charge_e": -1.84}, "emptiest_Al_site_before_it_was_emptied": {"height_A": 0.42, "neighbours_A": {"Al": [2.72, 2.72, 2.73, 2.76, 2.91, 2.97], "Sc": [2.76, 2.79, 2.88, 2.93]}, "next_atom_beyond_those_A": 3.67, "Voronoi_volume_A3": 17.3}, "nearest_atom_to_that_site_now_A": 2.58, "Ge_to_that_A": 2.99, "over_the_lowest_form_eV": {"r²SCAN": 0.15}}, {"form": "D", "Ge": {"height_A": 0.93, "neighbours_A": {"Al": [2.66, 2.69, 2.75, 2.89, 2.9, 2.99, 3.14], "Sc": [2.87, 2.88, 3.03]}, "next_atom_beyond_those_A": 3.91, "Voronoi_volume_A3": 18.5, "from_the_nearest_Al_site_A": 0.07, "Bader_charge_e": -1.66}, "emptiest_Al_site_before_it_was_emptied": {"height_A": 0.35, "neighbours_A": {"Al": [2.67, 2.78, 2.78, 2.82, 2.85, 2.9, 2.91], "Sc": [2.77, 2.79, 2.84]}, "next_atom_beyond_those_A": 3.46, "Voronoi_volume_A3": 17.1}, "nearest_atom_to_that_site_now_A": 2.6, "Ge_to_that_A": 2.86, "over_the_lowest_form_eV": {"r²SCAN": 0.48}}, {"form": "E", "Ge": {"height_A": 0.36, "neighbours_A": {"Al": [2.66, 2.72, 2.78, 2.85, 2.92, 2.97], "Sc": [2.7, 2.73, 2.81]}, "next_atom_beyond_those_A": 3.54, "Voronoi_volume_A3": 18.4, "from_the_nearest_Al_site_A": 0.01, "Bader_charge_e": -1.68}, "emptiest_Al_site_before_it_was_emptied": {"height_A": 0.89, "neighbours_A": {"Al": [2.73, 2.76, 2.79, 2.85, 2.86, 2.91, 2.92, 3.04], "Sc": [2.95, 2.98, 3.08]}, "next_atom_beyond_those_A": 3.94, "Voronoi_volume_A3": 17.8}, "nearest_atom_to_that_site_now_A": 2.63, "Ge_to_that_A": 2.84, "over_the_lowest_form_eV": {"r²SCAN": 0.51}}, {"form": "F", "Ge": {"height_A": 0.99, "neighbours_A": {"Sc": [2.72, 2.72, 2.97], "Al": [2.84, 2.85, 2.89, 2.89, 2.93, 2.93, 3.2, 3.2]}, "next_atom_beyond_those_A": 3.62, "Voronoi_volume_A3": 18.4, "from_the_nearest_Al_site_A": 0.15, "Bader_charge_e": -1.23}, "emptiest_Al_site_before_it_was_emptied": {"height_A": 1.91, "neighbours_A": {"Al": [2.67, 2.67, 2.82, 2.82, 2.83, 2.83, 2.92, 2.92], "Sc": [2.84, 2.9, 2.9]}, "next_atom_beyond_those_A": 3.89, "Voronoi_volume_A3": 16.6}, "nearest_atom_to_that_site_now_A": 2.57, "Ge_to_that_A": 3.92, "over_the_lowest_form_eV": {"r²SCAN": 0.75}}, {"form": "G", "Ge": {"height_A": 0.98, "neighbours_A": {"Sc": [2.74, 2.76, 3.0], "Al": [2.85, 2.87, 2.89, 2.9, 2.91, 2.93, 3.16, 3.18]}, "next_atom_beyond_those_A": 3.68, "Voronoi_volume_A3": 19.1, "from_the_nearest_Al_site_A": 0.16, "Bader_charge_e": -1.21}, "emptiest_Al_site_before_it_was_emptied": {"height_A": 2.32, "neighbours_A": {"Al": [2.73, 2.83, 2.84, 2.87, 2.93, 3.08, 3.17, 3.46, 3.5], "Sc": [2.83, 2.93, 3.09, 3.48]}, "next_atom_beyond_those_A": 3.93, "Voronoi_volume_A3": 18.9}, "nearest_atom_to_that_site_now_A": 2.7, "Ge_to_that_A": 3.59, "over_the_lowest_form_eV": {"r²SCAN": 0.89}}], "main_hops": [{"hop": 1, "between_forms": ["one that isn't listed", "C"], "atoms_that_move_A": [["Al", 2.72]], "Al_at_the_top": {"height_A": 0.14, "neighbours_A": {"Al": [2.5, 2.54, 2.67, 3.15], "Sc": [2.89, 2.89]}, "next_atom_beyond_those_A": 3.15, "Voronoi_volume_A3": 21.4}, "top_over_the_lowest_form_eV": {"r²SCAN": 1.31}}, {"hop": 2, "between_forms": ["A", "C"], "atoms_that_move_A": [["Ge", 3.07]], "Ge_at_the_top": {"height_A": 0.61, "neighbours_A": {"Al": [2.47, 2.65, 2.76, 2.84, 2.85], "Sc": [2.59, 2.83]}, "next_atom_beyond_those_A": 3.49, "Voronoi_volume_A3": 19.8, "Bader_charge_e": -1.77}, "top_over_its_two_ends_eV": {"r²SCAN": [1.35, 1.2]}, "top_over_the_lowest_form_eV": {"r²SCAN": 1.35}}, {"hop": 3, "between_forms": ["one that isn't listed", "one that isn't listed"], "atoms_that_move_A": [["Al", 2.9]], "Al_at_the_top": {"height_A": 2.01, "neighbours_A": {"Ge": [2.49], "Al": [2.59, 2.72], "Sc": [2.76, 2.84]}, "next_atom_beyond_those_A": 3.37, "Voronoi_volume_A3": 21.9, "Bader_charge_e": 0.1}, "top_over_the_lowest_form_eV": {"r²SCAN": 1.43}}, {"hop": 4, "between_forms": ["D", "E"], "atoms_that_move_A": [["Ge", 2.86]], "Ge_at_the_top": {"height_A": 0.12, "neighbours_A": {"Al": [2.48, 2.52, 2.72, 2.83], "Sc": [2.78]}, "next_atom_beyond_those_A": 3.17, "Voronoi_volume_A3": 21.5, "Bader_charge_e": -1.46}, "top_over_its_two_ends_eV": {"r²SCAN": [0.97, 0.95]}, "top_over_the_lowest_form_eV": {"r²SCAN": 1.46}}, {"hop": 5, "between_forms": ["F", "G"], "atoms_that_move_A": [["Al", 2.78]], "Al_at_the_top": {"height_A": 2.16, "neighbours_A": {"Al": [2.54, 2.75, 2.86, 3.13, 3.2, 3.31], "Sc": [2.79]}, "next_atom_beyond_those_A": 3.47, "Voronoi_volume_A3": 23.1, "Bader_charge_e": -0.26}, "top_over_its_two_ends_eV": {"r²SCAN": [0.74, 0.6]}, "top_over_the_lowest_form_eV": {"r²SCAN": 1.49}}], "lowest_route_along_[1-10]": {"hops_in_a_repeat": 24, "repeat_A": {"[1-10]": 11.56, "[11-1]": 0.0}, "highest_hop": 2, "migration_barrier_eV": {"r²SCAN": 1.35, "PBEsol": 1.31, "RPBE": 1.16}}, "lowest_route_along_[11-1]": {"hops_in_a_repeat": 12, "repeat_A": {"[1-10]": 0.0, "[11-1]": 7.08}, "highest_hop": 5, "migration_barrier_eV": {"r²SCAN": 1.49, "PBEsol": 1.42, "RPBE": 1.23}}}], "result": {"in the perfect crystal": {"migration_barrier_eV": {"r²SCAN": 1.22, "PBEsol": 1.15, "RPBE": 1.05}}, "along [1-10]": {"migration_barrier_eV": {"r²SCAN": 1.35, "PBEsol": 1.31, "RPBE": 1.16}}, "along [11-1]": {"migration_barrier_eV": {"r²SCAN": 1.49, "PBEsol": 1.42, "RPBE": 1.23}}, "segregation_energy_eV_negative_if_bound": {"r²SCAN": -0.9, "PBEsol": -0.81, "RPBE": -0.69}, "easiest_top_over_the_lowest_state_in_the_perfect_crystal_eV": {"r²SCAN": 0.44, "PBEsol": 0.5, "RPBE": 0.47}, "easiest_direction_less_the_perfect_crystal_eV": {"r²SCAN": 0.13, "PBEsol": 0.15, "RPBE": 0.11}, "agreement": "The methods agree on the sign. In r²SCAN, PBEsol and RPBE the migration barrier is higher along the boundary. They span 0.04 eV, or 27% of the largest.", "with_the_segregation_energy_counted": {"about": "That difference plus the segregation energy is the change in the activation energy of the flux that this defect carries, while it's dilute and in equilibrium with the perfect crystal. A strongly bound one soon fills its sites, and then gains less. Another defect may carry more.", "easiest_direction_less_the_perfect_crystal_eV": {"r²SCAN": -0.77, "PBEsol": -0.65, "RPBE": -0.58}, "agreement": "The methods agree on the sign. In r²SCAN, PBEsol and RPBE that flux has a lower activation energy along the boundary. They span 0.19 eV, or 25% of the largest."}, "log10_rates": {"about": "The common logarithm of (kT/h) exp(−E/kT), per second, with that migration barrier as E. The prefactor is assumed, and entropies and correlation are left out, so it may be off by a few powers of ten. It's for a defect that is already there.", "at_100_C": {"easiest direction": {"r²SCAN": -5.3, "PBEsol": -4.8, "RPBE": -2.8, "spread": 2.5}, "perfect crystal": {"r²SCAN": -3.6, "PBEsol": -2.6, "RPBE": -1.3, "spread": 2.3}}, "at_400_C": {"easiest direction": {"r²SCAN": 3.0, "PBEsol": 3.3, "RPBE": 4.5, "spread": 1.5}, "perfect crystal": {"r²SCAN": 4.0, "PBEsol": 4.5, "RPBE": 5.3, "spread": 1.3}}}}, "structures": {"of": "Ge in place of Al, with one Al vacancy, at the boundary, relaxed in r²SCAN", "cell_A": [[11.5587, 7.0782, 0.0], [-11.5587, 7.0782, 0.0], [0.0, 0.0, 25.6101]], "boundary_at_z_A": 12.81, "symbols": "Sc Sc Sc Sc Sc Sc Sc Sc Sc Sc Al Al Al Al Al Al Al Al Al Al Al Al Al Al Al Al Al Al Al Al Al Al Al Al Al Al Al Al Al Al Sc Sc Sc Sc Sc Sc Sc Sc Sc Sc Sc Sc Sc Sc Sc Sc Sc Sc Sc Sc Sc Sc Sc Sc Sc Sc Sc Sc Sc Sc Sc Sc Sc Sc Sc Sc Sc Sc Sc Sc Sc Sc Sc Sc Sc Sc Sc Sc Sc Sc Al Al Al Al Al Al Al Al Al Al Al Al Al Al Al Al Al Al Al Al Al Al Al Al Al Al Al Al Al Al Al Al Al Al Al Al Al Al Al Al Al Al Al Al Al Al Al Al Al Al Al Al Al Al Al Al Al Al Al Al Al Al Al Al Al Al Al Al Al Al Al Al Al Al Al Al Al Al Al Al Al Al Al Al Al Al Al Al Al Al Al Al Al Al Al Al Al Al Al Al Al Al Al Al Al Al Al Al Al Al Al Al Al Al Al Al Al Al Al Al Al Al Al Al Al Al Al Al Al Al Al Al Al Al Al Al Al Al Al Al Al Al Al Al Al Al Al Al Ge", "lowest_form_A": [[0.0, 2.24, 0.12], [2.96, 2.21, 0.86], [8.6, 2.21, 0.86], [2.88, 4.8, 23.65], [8.68, 4.8, 23.65], [0.0, 9.32, 0.12], [2.96, 9.29, 0.86], [8.6, 9.29, 0.86], [2.88, 11.88, 23.65], [8.68, 11.88, 23.65], [4.39, 4.61, 0.35], [7.17, 4.61, 0.35], [1.48, 4.7, 0.42], [10.07, 4.7, 0.42], [5.78, 2.12, 0.87], [1.39, 7.02, 1.83], [10.17, 7.02, 1.83], [7.18, 6.94, 1.86], [4.37, 6.94, 1.86], [5.78, 4.84, 23.7], [0.0, 4.73, 23.75], [10.0, 0.05, 24.72], [7.21, 0.09, 24.72], [4.35, 0.09, 24.72], [1.56, 0.05, 24.72], [4.39, 11.69, 0.35], [7.17, 11.69, 0.35], [1.48, 11.78, 0.42], [10.07, 11.78, 0.42], [5.78, 9.2, 0.87], [1.39, 14.1, 1.83], [10.17, 14.1, 1.83], [7.18, 14.02, 1.86], [4.37, 14.02, 1.86], [5.78, 11.91, 23.7], [0.0, 11.81, 23.75], [10.0, 7.13, 24.72], [7.21, 7.17, 24.72], [4.35, 7.17, 24.72], [1.56, 7.13, 24.72], [5.78, 4.56, 2.78], [0.0, 4.62, 2.78], [8.68, 6.96, 4.36], [2.88, 6.96, 4.36], [0.0, 2.26, 5.98], [5.78, 2.24, 6.01], [2.89, 4.61, 7.76], [8.66, 4.61, 7.75], [5.78, 6.94, 9.34], [-0.01, 6.98, 9.42], [8.68, 2.29, 11.01], [2.88, 2.27, 10.85], [-0.0, 4.83, 12.93], [8.56, 4.76, 13.6], [2.96, 4.85, 13.66], [5.8, 2.53, 15.53], [-0.01, 2.45, 15.58], [2.89, 0.1, 17.14], [8.68, 0.11, 17.13], [0.0, 4.82, 18.78], [5.78, 4.83, 18.79], [8.66, 2.47, 20.56], [2.89, 2.47, 20.56], [5.78, 0.13, 22.14], [-0.0, 0.1, 22.21], [5.78, 11.64, 2.78], [0.0, 11.69, 2.78], [8.68, 14.05, 4.37], [2.89, 14.04, 4.36], [-0.01, 9.33, 5.99], [5.78, 9.32, 6.0], [2.9, 11.68, 7.77], [8.67, 11.69, 7.78], [5.78, 14.04, 9.37], [0.0, 14.06, 9.4], [8.68, 9.34, 10.85], [2.9, 9.34, 10.86], [-0.02, 11.88, 12.91], [8.61, 11.96, 13.66], [2.96, 11.94, 13.66], [5.79, 9.59, 15.58], [0.02, 9.52, 15.57], [2.89, 7.18, 17.17], [8.67, 7.18, 17.15], [0.0, 11.89, 18.77], [5.78, 11.92, 18.8], [8.67, 9.54, 20.56], [2.89, 9.54, 20.57], [5.78, 7.21, 22.14], [0.0, 7.17, 22.21], [8.66, 4.57, 2.74], [2.9, 4.57, 2.75], [1.42, 2.22, 3.41], [10.14, 2.22, 3.42], [7.22, 2.2, 3.48], [4.34, 2.2, 3.48], [0.0, 6.98, 4.36], [5.78, 6.96, 4.36], [1.44, 4.62, 5.23], [10.12, 4.62, 5.22], [7.23, 4.61, 5.23], [4.33, 4.61, 5.23], [8.68, 2.25, 6.01], [2.89, 2.25, 6.0], [4.33, 6.95, 6.86], [7.23, 6.95, 6.86], [10.12, 6.97, 6.87], [1.44, 6.97, 6.88], [-0.0, 4.62, 7.76], [5.78, 4.58, 7.76], [7.24, 2.23, 8.53], [4.35, 2.23, 8.5], [10.11, 2.25, 8.53], [1.43, 2.24, 8.48], [8.65, 6.94, 9.38], [2.9, 6.95, 9.38], [1.48, 4.69, 10.37], [10.07, 4.68, 10.33], [7.19, 4.64, 10.46], [4.35, 4.65, 10.46], [5.81, 2.28, 10.99], [-0.0, 2.34, 10.95], [1.56, 7.02, 11.92], [4.35, 6.96, 11.92], [7.2, 6.95, 11.91], [9.99, 7.01, 11.91], [4.34, 2.45, 13.17], [1.48, 2.37, 13.22], [5.76, 4.97, 13.66], [10.2, 0.04, 14.63], [1.38, 0.04, 14.62], [4.41, 0.15, 14.65], [7.22, 0.18, 14.61], [2.9, 2.5, 15.55], [8.65, 2.48, 15.5], [10.13, 4.83, 16.2], [1.43, 4.85, 16.22], [4.33, 4.87, 16.27], [7.23, 4.85, 16.23], [-0.0, 0.08, 17.14], [5.79, 0.13, 17.14], [10.11, 2.45, 18.01], [1.44, 2.45, 18.02], [4.34, 2.46, 18.01], [7.22, 2.46, 18.01], [2.88, 4.82, 18.79], [8.68, 4.81, 18.78], [7.23, 0.13, 19.65], [4.33, 0.12, 19.65], [1.44, 0.11, 19.67], [10.12, 0.11, 19.66], [0.0, 2.46, 20.55], [5.78, 2.48, 20.54], [4.33, 4.86, 21.27], [7.23, 4.85, 21.27], [1.43, 4.83, 21.28], [10.13, 4.83, 21.28], [2.9, 0.12, 22.18], [8.66, 0.12, 22.18], [10.06, 2.38, 23.17], [1.49, 2.38, 23.17], [4.36, 2.42, 23.28], [7.2, 2.42, 23.28], [8.66, 11.65, 2.75], [2.9, 11.65, 2.75], [1.42, 9.3, 3.42], [10.14, 9.3, 3.41], [7.22, 9.28, 3.47], [4.34, 9.28, 3.47], [0.0, 14.06, 4.35], [5.78, 14.04, 4.36], [1.45, 11.69, 5.22], [10.11, 11.7, 5.23], [7.23, 11.69, 5.24], [4.34, 11.69, 5.24], [8.68, 9.33, 5.99], [2.88, 9.33, 5.99], [4.33, 14.04, 6.88], [7.24, 14.04, 6.88], [10.12, 14.05, 6.89], [1.44, 14.04, 6.87], [-0.0, 11.69, 7.75], [5.78, 11.67, 7.77], [7.23, 9.29, 8.47], [4.33, 9.29, 8.48], [10.13, 9.32, 8.48], [1.43, 9.32, 8.49], [8.65, 14.06, 9.42], [2.91, 14.03, 9.39], [1.5, 11.76, 10.37], [10.06, 11.77, 10.38], [7.2, 11.74, 10.5], [4.36, 11.74, 10.49], [5.79, 9.31, 10.9], [0.02, 9.42, 10.96], [1.55, 14.1, 11.91], [4.33, 14.08, 11.92], [7.18, 14.04, 11.92], [10.0, 14.09, 11.94], [7.17, 9.53, 13.16], [4.41, 9.54, 13.16], [10.07, 9.44, 13.22], [1.54, 9.44, 13.22], [5.79, 12.04, 13.66], [10.15, 7.09, 14.61], [1.41, 7.11, 14.64], [4.38, 7.2, 14.67], [7.2, 7.2, 14.65], [2.91, 9.58, 15.56], [8.65, 9.58, 15.54], [10.14, 11.92, 16.21], [1.42, 11.93, 16.21], [4.35, 11.96, 16.27], [7.22, 11.97, 16.25], [0.01, 7.17, 17.15], [5.78, 7.18, 17.15], [10.11, 9.53, 18.02], [1.45, 9.53, 18.02], [4.34, 9.54, 18.03], [7.23, 9.54, 18.03], [2.88, 11.9, 18.79], [8.68, 11.9, 18.78], [7.23, 7.2, 19.66], [4.33, 7.2, 19.66], [1.44, 7.18, 19.68], [10.12, 7.18, 19.67], [-0.0, 9.53, 20.55], [5.78, 9.56, 20.55], [4.33, 11.94, 21.27], [7.23, 11.94, 21.27], [1.43, 11.91, 21.28], [10.12, 11.91, 21.28], [2.9, 7.2, 22.19], [8.66, 7.2, 22.18], [10.06, 9.46, 23.17], [1.49, 9.46, 23.18], [4.36, 9.49, 23.28], [7.2, 9.49, 23.28], [10.15, 2.38, 13.26]], "top_of_the_easiest_route_A": [[0.0, 2.24, 0.12], [2.96, 2.21, 0.86], [8.6, 2.21, 0.86], [2.88, 4.8, 23.65], [8.68, 4.8, 23.65], [0.0, 9.32, 0.12], [2.96, 9.29, 0.86], [8.6, 9.29, 0.86], [2.88, 11.88, 23.65], [8.68, 11.88, 23.65], [4.39, 4.61, 0.35], [7.17, 4.61, 0.35], [1.48, 4.7, 0.42], [10.07, 4.7, 0.42], [5.78, 2.12, 0.87], [1.39, 7.02, 1.83], [10.17, 7.02, 1.83], [7.18, 6.94, 1.86], [4.37, 6.94, 1.86], [5.78, 4.84, 23.7], [0.0, 4.73, 23.75], [10.0, 0.05, 24.72], [7.21, 0.09, 24.72], [4.35, 0.09, 24.72], [1.56, 0.05, 24.72], [4.39, 11.69, 0.35], [7.17, 11.69, 0.35], [1.48, 11.78, 0.42], [10.07, 11.78, 0.42], [5.78, 9.2, 0.87], [1.39, 14.1, 1.83], [10.17, 14.1, 1.83], [7.18, 14.02, 1.86], [4.37, 14.02, 1.86], [5.78, 11.91, 23.7], [0.0, 11.81, 23.75], [10.0, 7.13, 24.72], [7.21, 7.17, 24.72], [4.35, 7.17, 24.72], [1.56, 7.13, 24.72], [5.78, 4.56, 2.78], [0.0, 4.62, 2.78], [8.68, 6.97, 4.36], [2.88, 6.96, 4.36], [0.0, 2.26, 5.98], [5.78, 2.24, 6.0], [2.89, 4.61, 7.76], [8.67, 4.61, 7.76], [5.78, 6.94, 9.33], [-0.01, 7.01, 9.44], [8.69, 2.28, 10.86], [2.88, 2.28, 10.84], [-0.02, 4.83, 12.92], [8.54, 4.72, 13.61], [2.94, 4.87, 13.66], [5.84, 2.52, 15.51], [-0.0, 2.45, 15.58], [2.88, 0.11, 17.15], [8.68, 0.1, 17.2], [0.0, 4.82, 18.78], [5.78, 4.84, 18.8], [8.66, 2.47, 20.57], [2.89, 2.47, 20.56], [5.78, 0.13, 22.14], [-0.0, 0.1, 22.21], [5.78, 11.64, 2.78], [0.0, 11.7, 2.78], [8.68, 14.05, 4.36], [2.89, 14.04, 4.36], [0.0, 9.34, 5.98], [5.78, 9.31, 6.0], [2.9, 11.68, 7.77], [8.67, 11.69, 7.77], [5.8, 14.06, 9.37], [0.0, 14.05, 9.41], [8.68, 9.34, 10.85], [2.91, 9.34, 10.83], [-0.03, 11.88, 12.96], [8.59, 11.89, 13.66], [2.96, 11.95, 13.66], [5.78, 9.59, 15.58], [-0.03, 9.53, 15.51], [2.88, 7.19, 17.16], [8.67, 7.19, 17.16], [0.0, 11.9, 18.78], [5.78, 11.92, 18.8], [8.67, 9.54, 20.57], [2.89, 9.55, 20.56], [5.78, 7.21, 22.14], [0.0, 7.18, 22.21], [8.66, 4.57, 2.74], [2.9, 4.57, 2.74], [1.42, 2.22, 3.41], [10.14, 2.22, 3.41], [7.22, 2.2, 3.47], [4.34, 2.2, 3.47], [0.0, 6.98, 4.35], [5.78, 6.96, 4.35], [1.44, 4.62, 5.22], [10.12, 4.62, 5.22], [7.23, 4.61, 5.22], [4.33, 4.61, 5.22], [8.68, 2.25, 6.0], [2.89, 2.25, 5.99], [4.33, 6.95, 6.86], [7.24, 6.95, 6.86], [10.13, 6.96, 6.87], [1.44, 6.97, 6.88], [0.0, 4.62, 7.76], [5.78, 4.59, 7.75], [7.23, 2.23, 8.47], [4.35, 2.23, 8.49], [10.14, 2.25, 8.48], [1.43, 2.24, 8.48], [8.66, 6.94, 9.38], [2.9, 6.95, 9.37], [1.48, 4.7, 10.37], [10.09, 4.66, 10.38], [7.2, 4.64, 10.43], [4.35, 4.65, 10.44], [5.81, 2.3, 10.96], [-0.0, 2.34, 10.95], [1.57, 7.03, 11.92], [4.36, 6.96, 11.91], [7.2, 6.94, 11.91], [9.99, 7.0, 11.91], [4.34, 2.48, 13.16], [1.49, 2.37, 13.23], [5.74, 4.97, 13.68], [10.16, 0.0, 14.63], [1.36, 0.04, 14.63], [4.39, 0.15, 14.65], [7.16, 0.05, 14.7], [2.91, 2.51, 15.55], [8.69, 2.63, 15.77], [10.16, 4.87, 16.16], [1.42, 4.86, 16.21], [4.33, 4.86, 16.27], [7.2, 4.89, 16.25], [-0.0, 0.09, 17.15], [5.78, 0.13, 17.16], [10.16, 2.44, 18.06], [1.45, 2.45, 18.02], [4.34, 2.47, 18.01], [7.19, 2.45, 18.06], [2.88, 4.82, 18.78], [8.68, 4.81, 18.77], [7.23, 0.12, 19.67], [4.32, 0.13, 19.66], [1.44, 0.11, 19.67], [10.12, 0.1, 19.68], [0.0, 2.46, 20.55], [5.77, 2.49, 20.56], [4.33, 4.86, 21.28], [7.23, 4.86, 21.27], [1.43, 4.83, 21.28], [10.12, 4.83, 21.28], [2.9, 0.12, 22.19], [8.65, 0.13, 22.19], [10.06, 2.38, 23.18], [1.49, 2.38, 23.17], [4.36, 2.42, 23.28], [7.2, 2.42, 23.29], [8.66, 11.65, 2.75], [2.9, 11.65, 2.75], [1.43, 9.3, 3.41], [10.14, 9.3, 3.41], [7.22, 9.28, 3.47], [4.34, 9.28, 3.47], [0.0, 14.06, 4.35], [5.78, 14.04, 4.36], [1.45, 11.7, 5.22], [10.12, 11.7, 5.23], [7.23, 11.69, 5.23], [4.34, 11.69, 5.24], [8.68, 9.33, 5.99], [2.88, 9.33, 5.99], [4.33, 14.04, 6.88], [7.24, 14.04, 6.87], [10.12, 14.05, 6.88], [1.44, 14.04, 6.87], [0.01, 11.69, 7.75], [5.78, 11.68, 7.76], [7.23, 9.3, 8.47], [4.34, 9.29, 8.46], [10.13, 9.32, 8.48], [1.42, 9.33, 8.5], [8.66, 14.04, 9.39], [2.91, 14.03, 9.4], [1.5, 11.75, 10.39], [10.06, 11.77, 10.37], [7.2, 11.73, 10.48], [4.38, 11.75, 10.5], [5.79, 9.31, 10.9], [-0.01, 9.43, 11.06], [1.55, 14.09, 11.92], [4.35, 14.1, 11.93], [7.2, 14.06, 11.93], [10.02, 14.12, 11.92], [7.17, 9.5, 13.16], [4.39, 9.53, 13.16], [10.07, 9.43, 13.22], [1.57, 9.45, 13.22], [5.78, 12.02, 13.63], [10.14, 7.1, 14.61], [1.37, 7.14, 14.61], [4.38, 7.2, 14.67], [7.19, 7.19, 14.65], [2.9, 9.59, 15.56], [8.66, 9.56, 15.54], [10.13, 11.92, 16.22], [1.42, 11.92, 16.21], [4.34, 11.95, 16.27], [7.23, 11.93, 16.29], [0.0, 7.18, 17.15], [5.77, 7.19, 17.16], [10.12, 9.53, 18.03], [1.44, 9.54, 18.0], [4.33, 9.54, 18.03], [7.22, 9.54, 18.04], [2.88, 11.9, 18.78], [8.68, 11.9, 18.8], [7.23, 7.2, 19.66], [4.32, 7.2, 19.66], [1.44, 7.19, 19.67], [10.12, 7.18, 19.67], [0.0, 9.54, 20.56], [5.78, 9.56, 20.55], [4.33, 11.94, 21.28], [7.23, 11.93, 21.28], [1.43, 11.91, 21.28], [10.13, 11.91, 21.29], [2.9, 7.2, 22.19], [8.65, 7.2, 22.19], [10.06, 9.46, 23.18], [1.49, 9.46, 23.18], [4.36, 9.49, 23.28], [7.2, 9.49, 23.28], [8.56, 1.9, 13.42]]}, "run_times": ["search for forms and paths on the learned potential PET-MAD (239 atoms): 3,303 s on 16 vCPUs (AMD EPYC).", "r²SCAN relaxations of forms, paths and saddles in the DFT code, 16 runs (239 atoms): 10 to 63 s each on one H100.", "force constants on the learned potential PET-MAD, from which DFT's optimiser starts, 13 runs (239 atoms): 144 to 482 s each on 8 vCPUs (AMD EPYC, Intel Xeon).", "search for forms and paths on the learned potential PET-MAD, 10 runs (107 to 239 atoms): 3 to 383 s each on 8 vCPUs (AMD EPYC, Intel Xeon).", "r²SCAN single point, with a search for lower electronic states, in the DFT code, 12 runs (239 atoms): 46 to 76 s each on one H100.", "PBEsol stresses of the perfect crystal, for its lattice, in the DFT code (4 atoms): 5 s on 16 vCPUs (AMD EPYC).", "PBEsol single point, with a search for lower electronic states, in the DFT code, 5 runs (239 atoms): 23 to 25 s each on one H100.", "RPBE stresses of the perfect crystal, for its lattice, in the DFT code (4 atoms): 5 s on 16 vCPUs (AMD EPYC).", "RPBE single point, with a search for lower electronic states, in the DFT code, 5 runs (239 atoms): 24 to 27 s each on one H100.", "r²SCAN single point, with a search for lower electronic states, in the DFT code (240 atoms): 1,085 s on 16 vCPUs (AMD EPYC).", "PBEsol single point, with a search for lower electronic states, in the DFT code (240 atoms): 476 s on 16 vCPUs (AMD EPYC).", "RPBE single point, with a search for lower electronic states, in the DFT code (240 atoms): 555 s on 16 vCPUs (AMD EPYC).", "r²SCAN relaxations of forms, paths and saddles in the DFT code, 4 runs (107 atoms): 92 to 424 s each on 8 vCPUs (AMD EPYC 9755).", "r²SCAN single point, with a search for lower electronic states, in the DFT code, 5 runs (107 to 108 atoms): 249 to 385 s each on 8 vCPUs (AMD EPYC 9755, Intel Xeon).", "PBEsol single point, with a search for lower electronic states, in the DFT code, 3 runs (107 to 108 atoms): 85 to 91 s each on 8 vCPUs (AMD EPYC, AMD EPYC 9755).", "RPBE single point, with a search for lower electronic states, in the DFT code, 3 runs (107 to 108 atoms): 91 to 99 s each on 8 vCPUs (AMD EPYC, AMD EPYC 9755)."]}